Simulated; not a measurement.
{"subject": "Diffusion of Sn along the coincidence interface of Mo(110) with Ti-terminated TiN(111)", "series": ["Solutes and the host's own atoms diffusing along the coincidence interface of Mo(110) with Ti-terminated TiN(111), in which the moving element changes", "Diffusion of Sn along interfaces of Mo (bcc), in which the liner or cap changes"], "method": "Plane-wave PAW r²SCAN, at a cutoff of 510 eV, with no spin–orbit coupling, zero-point energy, tunnelling or entropy. The periodic cell has 175 sites and one defect, 7.7 Å from its images. Its size is fixed, as are the atoms at its second interface, 13.5 Å away through the Mo and 9.6 Å on the other side. The perfect crystal's cell has 128 sites, and meshes that are about as dense. A learned potential proposed the defect's forms and the hops between them, some of several atoms at once, from 4.5 Å into the Mo, where heights are negative, to 1.0 Å beyond the interface. The guest wasn't tried on the sites of the TiN or inside that, where it may lie lower. An optimiser of ours then relaxed on r²SCAN's forces the forms that might be lowest, and the forms and saddles of the lowest routes, aiming at 0.03 eV/Å, on 4 k-points and with a Gaussian smearing of 0.25 eV. Those runs had no spin. It passed by those of the host's hops that the potential, corrected by the case's DFT results, put about 0.3 eV or more under their route's top. Hops in which atoms pass from site to site in a ring round the cell were left out. Each relaxed hop was traced from end to end, in steps that move no atom by more than about 1 Å, so a short one may have no points but its ends and its top. No frequencies were calculated. Each energy is a single point on 24 k-points, with a search for lower electronic states, extrapolated from a smearing of 0.15 eV. There the program solves a few k-points and interpolates to the rest, and the search's trials take a coarser mesh. The other methods are such single points on r²SCAN's deciding structures, on 24 k-points, scaled to their own volume of Mo: PBEsol (480 eV, lengths × 0.9932) and RPBE (480 eV, lengths × 1.008). Lengths, charges and moments are r²SCAN's. A route is a chain of hops that carries Sn on without end, at least partly along the named direction, and its migration barrier is its highest point over that defect's lowest form. A guest and its vacancy or extra atom travel together, within about half the cell's width, so routes on which they part are left out. Each activation energy counts from the lowest state in its own cell, so where the interface binds the mover it can have a higher one than the crystal and still carry more. An activation energy adds the cost of forming that defect from the lowest state of Sn in the same cell, with the host's atoms taken from or given to the perfect crystal.", "known_errors": "In random cases without a gap, a second search, twice as hard and on another potential, changed the easiest direction's value by 0.03 eV on average (2% of the mean value), and by over 0.1 eV in 4 of 32, and the other direction's by 0.02 eV on average (1% of the mean value), and by over 0.1 eV in 3 of 32. In tests, mostly of metals' grain boundaries, a new search in a cell of about twice the area changed the easiest direction's value by 0.15 eV on average (8% of the mean value), and by over 0.1 eV in 7 of 12, and the other direction's by 0.13 eV on average (6% of the mean value), and by over 0.1 eV in 3 of 11. One ordered boundary or interface at 0 K isn't a real one, which is more disordered and has many routes.", "lab_check": "This sort missed its lab check, of activation energies along wires' interfaces. Differences between liners or caps were off by 0.39 eV, or 128% of their measured size. Real liners and caps are often amorphous, and ours are crystals.", "clean_interface": {"method": "r²SCAN", "surface_cells_of_wire_and_partner": [14, 13], "angle_between_their_shortest_lattice_vectors_deg": 0.8, "wire_strain_percent": 0, "partner_principal_strains_percent": [0.2, -2.7], "wire_thickness_A": 13.5, "partner_thickness_A": 9.7, "wire_atoms_in_a_full_layer": 14, "wire_atoms_added_at_the_interface": 0, "wires_outer_layers": [{"atoms": 14, "spacing_from_the_partners_first_layer_A": 2.35}], "pairs_across_the_interface": {"Mo-N": {"shortest_A": 3.59}, "Mo-Ti": {"shortest_A": 2.71, "within_3.77_A": {"pairs_per_nm2": 51.9, "mean_A": 3.07}}}, "work_of_separation_J_m2": 5.09, "work_of_parting_one_layer_within_the_wire_J_m2": 6.05, "found_by": "learned potentials' searches over translations and the number of the wire's atoms, with the lowest forms relaxed in r²SCAN. The orientation and termination were chosen, and the interface was kept sharp."}, "in_the_perfect_crystal": [{"defect": "Sn on a site", "searched": {"PET-MAD": {"starts": 5, "forms": 1}, "r²SCAN": {"forms": 1}}, "forms": [{"form": "A", "Sn": {"neighbours_A": {"Mo": [2.8, 2.8, 2.8, 2.8, 2.8, 2.8, 2.8, 2.8, 3.14, 3.14, 3.14, 3.14, 3.14, 3.14]}, "next_atom_beyond_those_A": 4.47, "Voronoi_volume_A3": 16.5, "from_the_nearest_Mo_site_A": 0.0, "Bader_charge_e": -0.22}, "over_the_lowest_form_eV": {"r²SCAN": 0.0}}], "lowest_form_over_the_lowest_state_of_Sn_here_eV": {"r²SCAN": 0.0, "PBEsol": 0.0, "RPBE": 0.0}}, {"defect": "Sn in place of Mo, with one Mo vacancy", "searched": {"PET-MAD": {"starts": 25, "forms": 6, "paths": 15}, "r²SCAN": {"forms": 2, "paths": 2}}, "forms": [{"form": "A", "Sn": {"neighbours_A": {"Mo": [2.75, 2.75, 2.75, 2.87, 2.87, 2.87, 3.0, 3.0, 3.0, 3.01, 3.29, 3.29, 3.3]}, "next_atom_beyond_those_A": 4.22, "Voronoi_volume_A3": 18.6, "from_the_nearest_Mo_site_A": 0.28, "Bader_charge_e": -0.2}, "emptiest_Mo_site_before_it_was_emptied": {"neighbours_A": {"Mo": [2.73, 2.73, 2.73, 2.73, 2.73, 2.73, 2.73, 2.73, 3.15, 3.15, 3.15, 3.15, 3.15, 3.15]}, "next_atom_beyond_those_A": 4.46, "Voronoi_volume_A3": 15.6}, "nearest_atom_to_that_site_now_A": 2.45, "Sn_to_that_A": 2.45, "over_the_lowest_form_eV": {"r²SCAN": 0.0}}, {"form": "B", "Sn": {"neighbours_A": {"Mo": [2.8, 2.8, 2.8, 2.8, 2.8, 2.8, 2.81, 2.81, 3.12, 3.12, 3.12, 3.13, 3.15, 3.15]}, "next_atom_beyond_those_A": 4.45, "Voronoi_volume_A3": 16.5, "from_the_nearest_Mo_site_A": 0.02, "Bader_charge_e": -0.22}, "emptiest_Mo_site_before_it_was_emptied": {"neighbours_A": {"Mo": [2.73, 2.73, 2.73, 2.73, 2.73, 2.73, 2.73, 2.73, 3.15, 3.15, 3.15, 3.15, 3.15, 3.15]}, "next_atom_beyond_those_A": 4.46, "Voronoi_volume_A3": 15.6}, "nearest_atom_to_that_site_now_A": 2.68, "Sn_to_that_A": 4.43, "over_the_lowest_form_eV": {"r²SCAN": 0.63}}], "lowest_form_over_the_lowest_state_of_Sn_here_eV": {"r²SCAN": 2.4, "PBEsol": 2.34, "RPBE": 2.14}, "main_hops": [{"hop": 1, "between_forms": ["A", "A"], "atoms_that_move_A": [["Sn", 2.18]], "Sn_at_the_top": {"neighbours_A": {"Mo": [2.72, 2.72, 2.72, 2.72, 2.72, 2.72]}, "next_atom_beyond_those_A": 3.41, "Voronoi_volume_A3": 20.2, "Bader_charge_e": -0.08}, "top_over_its_two_ends_eV": {"r²SCAN": [0.61, 0.61]}, "top_over_the_lowest_form_eV": {"r²SCAN": 0.61}}, {"hop": 2, "between_forms": ["A", "B"], "atoms_that_move_A": [["Mo", 2.67]], "Mo_at_the_top": {"neighbours_A": {"Mo": [2.63, 2.67, 2.67, 2.7, 2.7, 2.78, 3.18, 3.18], "Sn": [3.08]}, "next_atom_beyond_those_A": 3.58, "Voronoi_volume_A3": 19.2, "Bader_charge_e": 0.11}, "top_over_its_two_ends_eV": {"r²SCAN": [1.75, 1.12]}, "top_over_the_lowest_form_eV": {"r²SCAN": 1.75}}], "lowest_route_in_any_direction": {"hops_in_a_repeat": 7, "repeat_A": 2.74, "highest_hop": 2, "migration_barrier_eV": {"r²SCAN": 1.75, "PBEsol": 1.65, "RPBE": 1.58}}}, {"defect": "Sn as an interstitial, or on a site beside an interstitial Mo atom", "not_calculated": "The learned potential put this defect's forms, and any routes that it found, over 1 eV above another's."}], "at_the_interface": [{"defect": "Sn on a site", "searched": {"PET-MAD": {"starts": 44, "forms": 28}, "r²SCAN": {"forms": 8}}, "forms": [{"form": "A", "Sn": {"height_A": -1.09, "neighbours_A": {"Ti": [2.76, 2.94, 2.98], "Mo": [2.79, 2.8, 2.82, 2.83, 2.85, 2.88, 3.07, 3.15, 3.18, 3.2]}, "next_atom_beyond_those_A": 3.75, "Voronoi_volume_A3": 17.1, "from_the_nearest_Mo_site_A": 0.1, "Bader_charge_e": -0.64}, "over_the_lowest_form_eV": {"r²SCAN": 0.0}}, {"form": "B", "Sn": {"height_A": -1.09, "neighbours_A": {"Ti": [2.77, 2.88, 3.06], "Mo": [2.8, 2.81, 2.83, 2.83, 2.85, 2.89, 3.1, 3.17, 3.17, 3.21]}, "next_atom_beyond_those_A": 3.69, "Voronoi_volume_A3": 17.2, "from_the_nearest_Mo_site_A": 0.11, "Bader_charge_e": -0.63}, "over_the_lowest_form_eV": {"r²SCAN": 0.01}}, {"form": "C", "Sn": {"height_A": -1.1, "neighbours_A": {"Ti": [2.75, 2.91, 3.01], "Mo": [2.79, 2.8, 2.82, 2.84, 2.85, 2.87, 3.05, 3.13, 3.18, 3.18]}, "next_atom_beyond_those_A": 3.77, "Voronoi_volume_A3": 17.0, "from_the_nearest_Mo_site_A": 0.09, "Bader_charge_e": -0.64}, "over_the_lowest_form_eV": {"r²SCAN": 0.03}}], "lowest_form_over_the_lowest_state_of_Sn_here_eV": {"r²SCAN": 0.0, "PBEsol": 0.0, "RPBE": 0.0}}, {"defect": "Sn in place of Mo, with one Mo vacancy", "searched": {"PET-MAD": {"starts": 312, "forms": 287, "paths": 516}, "r²SCAN": {"forms": 28, "paths": 15, "further_tops_looked_at": 25}}, "forms": [{"form": "A", "Sn": {"height_A": -1.1, "neighbours_A": {"Ti": [2.76, 2.85, 3.34, 3.44], "Mo": [2.76, 2.77, 2.88, 2.96, 2.98, 3.04, 3.09, 3.38, 3.54], "N": [3.56]}, "next_atom_beyond_those_A": 4.05, "Voronoi_volume_A3": 19.8, "from_the_nearest_Mo_site_A": 0.36, "Bader_charge_e": -0.64}, "emptiest_Mo_site_before_it_was_emptied": {"height_A": -1.21, "neighbours_A": {"Mo": [2.68, 2.68, 2.69, 2.71, 2.74, 2.75, 3.12, 3.14, 3.19, 3.22], "Ti": [2.73, 3.05, 3.12]}, "next_atom_beyond_those_A": 3.61, "Voronoi_volume_A3": 16.2}, "nearest_atom_to_that_site_now_A": 2.35, "Sn_to_that_A": 2.35, "over_the_lowest_form_eV": {"r²SCAN": 0.0}}, {"form": "B", "Sn": {"height_A": -1.1, "neighbours_A": {"Mo": [2.77, 2.78, 2.87, 2.97, 2.99, 3.04, 3.08, 3.37, 3.55], "Ti": [2.79, 2.83, 3.23, 3.56], "N": [3.59]}, "next_atom_beyond_those_A": 4.0, "Voronoi_volume_A3": 19.8, "from_the_nearest_Mo_site_A": 0.28, "Bader_charge_e": -0.64}, "emptiest_Mo_site_before_it_was_emptied": {"height_A": -1.19, "neighbours_A": {"Mo": [2.68, 2.7, 2.72, 2.73, 2.74, 2.76, 3.12, 3.15, 3.2, 3.22], "Ti": [2.74, 2.94, 3.27]}, "next_atom_beyond_those_A": 3.61, "Voronoi_volume_A3": 16.4}, "nearest_atom_to_that_site_now_A": 2.44, "Sn_to_that_A": 2.44, "over_the_lowest_form_eV": {"r²SCAN": 0.07}}, {"form": "C", "Sn": {"height_A": -1.11, "neighbours_A": {"Ti": [2.72, 2.92, 3.2], "Mo": [2.73, 2.79, 2.88, 2.93, 2.97, 3.06, 3.06, 3.38]}, "next_atom_beyond_those_A": 3.42, "Voronoi_volume_A3": 19.5, "from_the_nearest_Mo_site_A": 0.47, "Bader_charge_e": -0.61}, "emptiest_Mo_site_before_it_was_emptied": {"height_A": -1.18, "neighbours_A": {"Mo": [2.67, 2.71, 2.72, 2.72, 2.74, 2.76, 3.12, 3.13, 3.16, 3.19], "Ti": [2.71, 2.9, 3.24]}, "next_atom_beyond_those_A": 3.59, "Voronoi_volume_A3": 16.1}, "nearest_atom_to_that_site_now_A": 2.26, "Sn_to_that_A": 2.26, "over_the_lowest_form_eV": {"r²SCAN": 0.09}}, {"form": "D", "Sn": {"height_A": -1.13, "neighbours_A": {"Ti": [2.78, 2.84, 3.41, 3.46], "Mo": [2.83, 2.84, 2.85, 2.86, 2.94, 3.04, 3.12, 3.23, 3.28], "N": [3.56]}, "next_atom_beyond_those_A": 4.13, "Voronoi_volume_A3": 19.2, "from_the_nearest_Mo_site_A": 0.15, "Bader_charge_e": -0.63}, "emptiest_Mo_site_before_it_was_emptied": {"height_A": -1.2, "neighbours_A": {"Mo": [2.66, 2.69, 2.71, 2.71, 2.73, 2.75, 3.13, 3.14, 3.15, 3.22], "Ti": [2.72, 3.0, 3.15]}, "next_atom_beyond_those_A": 3.6, "Voronoi_volume_A3": 16.1}, "nearest_atom_to_that_site_now_A": 2.57, "Sn_to_that_A": 2.61, "over_the_lowest_form_eV": {"r²SCAN": 0.11}}, {"form": "E", "Sn": {"height_A": -1.13, "neighbours_A": {"Mo": [2.76, 2.78, 2.83, 2.93, 3.01, 3.03, 3.03, 3.29, 3.37], "Ti": [2.81, 2.87, 3.06], "N": [3.48]}, "next_atom_beyond_those_A": 3.89, "Voronoi_volume_A3": 19.2, "from_the_nearest_Mo_site_A": 0.27, "Bader_charge_e": -0.6}, "emptiest_Mo_site_before_it_was_emptied": {"height_A": -1.17, "neighbours_A": {"Mo": [2.68, 2.71, 2.72, 2.74, 2.75, 2.76, 3.09, 3.13, 3.15, 3.17], "Ti": [2.71, 2.83, 3.32]}, "next_atom_beyond_those_A": 3.59, "Voronoi_volume_A3": 16.0}, "nearest_atom_to_that_site_now_A": 2.46, "Sn_to_that_A": 2.46, "over_the_lowest_form_eV": {"r²SCAN": 0.19}}, {"form": "F", "Sn": {"height_A": -1.14, "neighbours_A": {"Ti": [2.7, 2.97, 3.26], "Mo": [2.79, 2.81, 2.84, 2.85, 2.91, 3.04, 3.06, 3.14, 3.27]}, "next_atom_beyond_those_A": 3.54, "Voronoi_volume_A3": 19.1, "from_the_nearest_Mo_site_A": 0.22, "Bader_charge_e": -0.6}, "emptiest_Mo_site_before_it_was_emptied": {"height_A": -1.17, "neighbours_A": {"Mo": [2.7, 2.72, 2.73, 2.73, 2.76, 2.77, 3.13, 3.16, 3.19, 3.22], "Ti": [2.78, 2.85]}, "next_atom_beyond_those_A": 3.43, "Voronoi_volume_A3": 16.5}, "nearest_atom_to_that_site_now_A": 2.45, "Sn_to_that_A": 2.58, "over_the_lowest_form_eV": {"r²SCAN": 0.35}}, {"form": "G", "Sn": {"height_A": -1.15, "neighbours_A": {"Ti": [2.75, 2.98, 3.12], "Mo": [2.77, 2.8, 2.8, 2.81, 2.85, 2.85, 3.15, 3.15, 3.2]}, "next_atom_beyond_those_A": 3.52, "Voronoi_volume_A3": 17.6, "from_the_nearest_Mo_site_A": 0.07, "Bader_charge_e": -0.68}, "emptiest_Mo_site_before_it_was_emptied": {"height_A": -3.39, "neighbours_A": {"Mo": [2.66, 2.72, 2.72, 2.73, 2.73, 2.73, 2.74, 2.76, 3.12, 3.14, 3.14, 3.14, 3.15, 3.15]}, "next_atom_beyond_those_A": 4.38, "Voronoi_volume_A3": 15.5}, "nearest_atom_to_that_site_now_A": 2.64, "Sn_to_that_A": 3.13, "over_the_lowest_form_eV": {"r²SCAN": 1.09}}], "lowest_form_over_the_lowest_state_of_Sn_here_eV": {"r²SCAN": 2.15, "PBEsol": 2.12, "RPBE": 1.89}, "main_hops": [{"hop": 1, "between_forms": ["F", "D"], "atoms_that_move_A": [["Sn", 2.46]], "Sn_at_the_top": {"height_A": -1.1, "neighbours_A": {"Ti": [2.6], "Mo": [2.69, 2.7, 2.75, 2.84]}, "next_atom_beyond_those_A": 3.12, "Voronoi_volume_A3": 20.8, "Bader_charge_e": -0.48}, "top_over_its_two_ends_eV": {"r²SCAN": [0.78, 1.02]}, "top_over_the_lowest_form_eV": {"r²SCAN": 1.13}}, {"hop": 2, "between_forms": ["one that isn't listed", "one that isn't listed"], "atoms_that_move_A": [["Mo", 2.7]], "Mo_at_the_top": {"height_A": -2.09, "neighbours_A": {"Mo": [2.6, 2.63, 2.63, 2.76, 2.8], "Sn": [2.72]}, "next_atom_beyond_those_A": 3.13, "Voronoi_volume_A3": 19.5, "Bader_charge_e": 0.01}, "top_over_the_lowest_form_eV": {"r²SCAN": 1.8}}, {"hop": 3, "between_forms": ["one that isn't listed", "F"], "atoms_that_move_A": [["Mo", 2.78]], "Mo_at_the_top": {"height_A": -2.47, "neighbours_A": {"Mo": [2.59, 2.59, 2.73, 2.74, 2.77], "Sn": [2.78]}, "next_atom_beyond_those_A": 3.18, "Voronoi_volume_A3": 19.6, "Bader_charge_e": 0.12}, "top_over_the_lowest_form_eV": {"r²SCAN": 1.84}}, {"hop": 4, "between_forms": ["G", "E"], "atoms_that_move_A": [["Mo", 2.71]], "Mo_at_the_top": {"height_A": -2.08, "neighbours_A": {"Mo": [2.61, 2.63, 2.63, 2.73, 2.77], "Sn": [2.72]}, "next_atom_beyond_those_A": 3.1, "Voronoi_volume_A3": 19.4, "Bader_charge_e": 0.01}, "top_over_its_two_ends_eV": {"r²SCAN": [0.8, 1.7]}, "top_over_the_lowest_form_eV": {"r²SCAN": 1.89}}], "lowest_route_along_[-111]": {"hops_in_a_repeat": 18, "repeat_A": {"[-111]": 7.28, "[1-12]": 2.57}, "highest_hop": 4, "migration_barrier_eV": {"r²SCAN": 1.89, "PBEsol": 1.76, "RPBE": 1.71}}, "lowest_route_along_[1-12]": {"hops_in_a_repeat": 18, "repeat_A": {"[-111]": 7.28, "[1-12]": 2.57}, "highest_hop": 4, "migration_barrier_eV": {"r²SCAN": 1.89, "PBEsol": 1.76, "RPBE": 1.71}}}, {"defect": "Sn as an interstitial, or on a site beside an interstitial Mo atom", "not_calculated": "The learned potential put this defect's forms, and any routes that it found, over 1 eV above another's."}], "result": {"in the perfect crystal": {"carried_in_r²SCAN_by": "Sn in place of Mo, with one Mo vacancy", "activation_energy_eV": {"r²SCAN": 4.16, "PBEsol": 3.99, "RPBE": 3.72}}, "along [-111]": {"carried_in_r²SCAN_by": "Sn in place of Mo, with one Mo vacancy", "activation_energy_eV": {"r²SCAN": 4.04, "PBEsol": 3.88, "RPBE": 3.6}}, "along [1-12]": {"carried_in_r²SCAN_by": "Sn in place of Mo, with one Mo vacancy", "activation_energy_eV": {"r²SCAN": 4.04, "PBEsol": 3.88, "RPBE": 3.6}}, "segregation_energy_eV_negative_if_bound": {"r²SCAN": -0.75, "PBEsol": -0.74, "RPBE": -0.7}, "easiest_top_over_the_lowest_state_in_the_perfect_crystal_eV": {"r²SCAN": 3.29, "PBEsol": 3.14, "RPBE": 2.9}, "easiest_direction_less_the_perfect_crystal_eV": {"r²SCAN": -0.12, "PBEsol": -0.11, "RPBE": -0.12}, "agreement": "The methods agree on the sign. In r²SCAN, PBEsol and RPBE the activation energy is lower along the interface. They span 0.01 eV, or 8% of the largest.", "with_the_segregation_energy_counted": {"about": "That difference plus the segregation energy is the change in the activation energy of the flux of Sn, while it's dilute and in equilibrium with the perfect crystal. A strongly bound one soon fills its sites, and then gains less.", "easiest_direction_less_the_perfect_crystal_eV": {"r²SCAN": -0.87, "PBEsol": -0.86, "RPBE": -0.82}, "agreement": "The methods agree on the sign. In r²SCAN, PBEsol and RPBE that flux has a lower activation energy along the interface. They span 0.05 eV, or 6% of the largest."}, "log10_rates": {"about": "The common logarithm of (kT/h) exp(−E/kT), per second, with that activation energy as E. The prefactor is assumed, and entropies and correlation are left out, so it may be off by a few powers of ten.", "at_100_C": {"easiest direction": {"r²SCAN": -41.7, "PBEsol": -39.5, "RPBE": -35.7, "spread": 6.0}, "perfect crystal": {"r²SCAN": -43.3, "PBEsol": -41.0, "RPBE": -37.4, "spread": 5.9}}, "at_400_C": {"easiest direction": {"r²SCAN": -17.1, "PBEsol": -15.9, "RPBE": -13.8, "spread": 3.3}, "perfect crystal": {"r²SCAN": -18.0, "PBEsol": -16.7, "RPBE": -14.7, "spread": 3.3}}}}, "structures": {"of": "Sn in place of Mo, with one Mo vacancy, at the interface, relaxed in r²SCAN", "cell_A": [[7.2762, 2.5725, 0.0], [-1.819, 12.8626, 0.0], [1.4082, 1.3979, 23.1221]], "interface_at_z_A": 11.56, "symbols": "N N N N N N N N N N N N N Ti Ti Ti Ti Ti Ti Ti Ti Ti Ti Ti Ti Ti Mo Mo Mo Mo Mo Mo Mo Mo Mo Mo Mo Mo Mo Mo Ti Ti Ti Ti Ti Ti Ti Ti Ti Ti Ti Ti Ti N N N N N N N N N N N N N Ti Ti Ti Ti Ti Ti Ti Ti Ti Ti Ti Ti Ti N N N N N N N N N N N N N Ti Ti Ti Ti Ti Ti Ti Ti Ti Ti Ti Ti Ti Mo Mo Mo Mo Mo Mo Mo Mo Mo Mo Mo Mo Mo Mo Mo Mo Mo Mo Mo Mo Mo Mo Mo Mo Mo Mo Mo Mo Mo Mo Mo Mo Mo Mo Mo Mo Mo Mo Mo Mo Mo Mo Mo Mo Mo Mo Mo Mo Mo Mo Mo Mo Mo Mo Mo Mo Mo Mo Mo Mo Mo Mo Mo Mo Mo Mo Mo Mo Sn", "lowest_form_A": [[0.02, 13.75, 18.85], [1.5, 11.16, 18.86], [6.19, 3.46, 18.85], [5.85, 13.73, 18.86], [7.36, 11.15, 18.87], [1.68, 6.02, 18.86], [2.94, 13.74, 18.85], [4.42, 11.15, 18.86], [5.99, 8.58, 18.86], [7.6, 6.03, 18.85], [3.03, 8.58, 18.87], [4.64, 6.02, 18.85], [3.26, 3.46, 18.85], [1.85, 2.61, 20.04], [1.47, 12.88, 20.05], [6.18, 5.19, 20.03], [5.85, 15.46, 20.05], [-0.0, 10.3, 20.05], [1.55, 7.74, 20.03], [4.77, 2.6, 20.05], [4.37, 12.88, 20.05], [5.86, 10.31, 20.04], [7.5, 7.76, 20.02], [2.92, 10.3, 20.05], [4.52, 7.74, 20.02], [3.21, 5.19, 20.02], [-0.44, 14.19, 22.39], [3.23, 3.9, 22.43], [2.43, 6.52, 22.39], [1.53, 9.12, 22.4], [0.56, 11.66, 22.37], [5.93, 3.9, 22.41], [5.13, 6.5, 22.4], [4.26, 9.12, 22.4], [3.32, 11.68, 22.38], [2.31, 14.2, 22.38], [7.82, 6.48, 22.42], [6.98, 9.1, 22.39], [6.07, 11.69, 22.39], [5.07, 14.22, 22.37], [4.37, 12.94, 12.79], [6.0, 10.28, 12.79], [1.4, 12.91, 12.72], [2.98, 10.3, 12.68], [4.66, 7.75, 12.75], [6.18, 5.18, 12.73], [0.05, 10.33, 12.75], [1.69, 7.74, 12.74], [3.27, 5.18, 12.73], [4.7, 2.6, 12.72], [0.34, 5.17, 12.73], [1.8, 2.6, 12.73], [5.79, 15.48, 12.73], [2.94, 12.04, 13.87], [4.51, 9.48, 13.9], [0.01, 12.03, 13.94], [1.58, 9.47, 13.91], [3.17, 6.91, 13.91], [4.69, 4.33, 13.93], [5.89, 12.04, 13.91], [0.22, 6.9, 13.91], [1.77, 4.33, 13.92], [3.25, 1.75, 13.93], [6.11, 6.91, 13.92], [7.61, 4.32, 13.93], [4.36, 14.62, 13.94], [2.9, 13.74, 15.12], [4.45, 11.18, 15.11], [-0.02, 13.75, 15.13], [1.53, 11.18, 15.11], [3.09, 8.62, 15.13], [4.63, 6.05, 15.13], [5.85, 13.74, 15.13], [0.12, 8.62, 15.13], [1.69, 6.05, 15.13], [3.22, 3.47, 15.13], [6.03, 8.61, 15.14], [7.57, 6.04, 15.13], [6.14, 3.46, 15.13], [1.48, 12.89, 16.39], [3.01, 10.32, 16.39], [5.83, 15.46, 16.39], [0.07, 10.32, 16.39], [1.62, 7.75, 16.38], [3.19, 5.17, 16.38], [4.4, 12.88, 16.39], [5.95, 10.32, 16.38], [7.52, 7.75, 16.38], [1.79, 2.6, 16.39], [4.58, 7.75, 16.39], [6.13, 5.17, 16.38], [4.72, 2.6, 16.39], [1.47, 14.6, 17.65], [2.97, 12.02, 17.65], [7.63, 4.32, 17.66], [0.05, 12.02, 17.65], [1.56, 9.44, 17.64], [3.12, 6.88, 17.64], [4.4, 14.6, 17.65], [5.9, 12.01, 17.65], [7.45, 9.44, 17.64], [1.75, 4.31, 17.65], [4.5, 9.44, 17.64], [6.07, 6.88, 17.64], [4.69, 4.32, 17.66], [4.6, 14.1, 1.48], [0.96, 1.24, 1.5], [0.06, 3.82, 1.53], [6.45, 8.96, 1.5], [5.52, 11.54, 1.47], [1.87, 14.1, 1.49], [2.78, 3.81, 1.52], [1.9, 6.39, 1.51], [0.98, 8.97, 1.47], [0.06, 11.54, 1.47], [5.5, 3.81, 1.51], [4.62, 6.39, 1.52], [3.71, 8.97, 1.48], [2.79, 11.54, 1.47], [3.7, 12.82, 3.71], [5.52, 15.39, 3.72], [6.44, 5.09, 3.73], [5.52, 7.67, 3.72], [4.61, 10.24, 3.71], [0.97, 12.82, 3.71], [1.89, 2.52, 3.73], [0.97, 5.09, 3.72], [0.06, 7.67, 3.71], [-0.85, 10.25, 3.71], [4.61, 2.52, 3.73], [3.7, 5.09, 3.73], [2.78, 7.67, 3.71], [1.88, 10.25, 3.71], [2.79, 11.53, 5.94], [4.61, 14.09, 5.97], [5.53, 3.8, 5.97], [4.61, 6.38, 5.96], [3.7, 8.95, 5.92], [0.07, 11.52, 5.96], [0.99, 1.22, 5.98], [0.07, 3.8, 5.96], [6.44, 8.95, 5.94], [5.53, 11.53, 5.92], [1.9, 14.09, 5.97], [2.8, 3.81, 5.96], [1.88, 6.39, 5.96], [0.98, 8.96, 5.94], [1.9, 10.23, 8.18], [3.76, 12.81, 8.19], [4.63, 2.52, 8.2], [3.7, 5.08, 8.19], [2.77, 7.66, 8.15], [-0.81, 10.27, 8.16], [5.56, 15.41, 8.2], [6.44, 5.09, 8.2], [5.51, 7.64, 8.16], [4.58, 10.2, 8.08], [1.04, 12.8, 8.21], [1.9, 2.52, 8.2], [0.97, 5.08, 8.18], [0.03, 7.67, 8.16], [0.98, 8.96, 10.36], [1.99, 14.11, 10.39], [2.8, 3.8, 10.41], [1.81, 6.34, 10.38], [4.71, 14.22, 10.39], [5.55, 3.83, 10.42], [4.54, 6.36, 10.39], [3.62, 8.89, 10.38], [0.22, 11.59, 10.38], [1.06, 1.26, 10.41], [7.3, 6.35, 10.4], [6.4, 8.9, 10.36], [5.17, 11.5, 10.46]], "top_of_the_easiest_route_A": [[0.02, 13.75, 18.85], [1.5, 11.16, 18.86], [6.19, 3.46, 18.85], [5.85, 13.73, 18.86], [7.36, 11.15, 18.87], [1.68, 6.02, 18.86], [2.94, 13.74, 18.85], [4.42, 11.15, 18.86], [5.99, 8.58, 18.86], [7.6, 6.03, 18.85], [3.03, 8.58, 18.87], [4.64, 6.02, 18.85], [3.26, 3.46, 18.85], [1.85, 2.61, 20.04], [1.47, 12.88, 20.05], [6.18, 5.19, 20.03], [5.85, 15.46, 20.05], [-0.0, 10.3, 20.05], [1.55, 7.74, 20.03], [4.77, 2.6, 20.05], [4.37, 12.88, 20.05], [5.86, 10.31, 20.04], [7.5, 7.76, 20.02], [2.92, 10.3, 20.05], [4.52, 7.74, 20.02], [3.21, 5.19, 20.02], [-0.44, 14.19, 22.39], [3.23, 3.9, 22.43], [2.43, 6.52, 22.39], [1.53, 9.12, 22.4], [0.56, 11.66, 22.37], [5.93, 3.9, 22.41], [5.13, 6.5, 22.4], [4.26, 9.12, 22.4], [3.32, 11.68, 22.38], [2.31, 14.2, 22.38], [7.82, 6.48, 22.42], [6.98, 9.1, 22.39], [6.07, 11.69, 22.39], [5.07, 14.22, 22.37], [4.43, 12.85, 12.79], [6.02, 10.3, 12.76], [1.44, 12.87, 12.7], [3.06, 10.24, 12.81], [4.69, 7.73, 12.74], [6.18, 5.16, 12.72], [0.08, 10.28, 12.77], [1.72, 7.72, 12.75], [3.27, 5.15, 12.7], [4.72, 2.58, 12.71], [0.34, 5.17, 12.73], [1.77, 2.6, 12.72], [5.79, 15.44, 12.74], [2.96, 12.02, 13.91], [4.56, 9.45, 13.93], [0.04, 12.02, 13.92], [1.59, 9.44, 13.94], [3.19, 6.88, 13.91], [4.7, 4.29, 13.91], [5.92, 12.02, 13.95], [0.24, 6.88, 13.92], [1.78, 4.31, 13.91], [3.26, 1.72, 13.86], [6.12, 6.88, 13.92], [7.62, 4.3, 13.93], [4.37, 14.58, 13.93], [2.92, 13.73, 15.11], [4.48, 11.17, 15.15], [0.0, 13.74, 15.11], [1.54, 11.17, 15.13], [3.1, 8.59, 15.15], [4.64, 6.02, 15.12], [5.88, 13.74, 15.14], [0.15, 8.6, 15.14], [1.71, 6.02, 15.13], [3.23, 3.44, 15.1], [6.04, 8.6, 15.14], [7.58, 6.03, 15.13], [6.16, 3.44, 15.12], [1.48, 12.88, 16.39], [3.02, 10.3, 16.4], [5.84, 15.46, 16.39], [0.08, 10.31, 16.4], [1.64, 7.73, 16.39], [3.2, 5.16, 16.38], [4.42, 12.88, 16.39], [5.96, 10.3, 16.4], [7.54, 7.73, 16.38], [1.8, 2.59, 16.38], [4.59, 7.73, 16.39], [6.14, 5.16, 16.38], [4.72, 2.59, 16.38], [1.47, 14.6, 17.65], [2.98, 12.02, 17.65], [7.63, 4.31, 17.65], [0.05, 12.02, 17.65], [1.57, 9.44, 17.65], [3.12, 6.87, 17.64], [4.4, 14.59, 17.65], [5.91, 12.01, 17.65], [7.45, 9.44, 17.64], [1.75, 4.31, 17.64], [4.5, 9.43, 17.65], [6.08, 6.87, 17.64], [4.69, 4.31, 17.65], [4.59, 14.12, 1.48], [0.95, 1.25, 1.5], [0.05, 3.83, 1.52], [6.44, 8.98, 1.5], [5.51, 11.56, 1.47], [1.86, 14.11, 1.49], [2.77, 3.82, 1.52], [1.89, 6.4, 1.51], [0.97, 8.99, 1.48], [0.05, 11.55, 1.47], [5.49, 3.82, 1.5], [4.61, 6.4, 1.52], [3.71, 8.98, 1.48], [2.78, 11.55, 1.47], [3.68, 12.85, 3.71], [5.5, 15.42, 3.71], [6.42, 5.12, 3.73], [5.5, 7.71, 3.72], [4.59, 10.28, 3.71], [0.95, 12.85, 3.71], [1.87, 2.55, 3.72], [0.96, 5.13, 3.72], [0.05, 7.7, 3.71], [-0.86, 10.28, 3.72], [4.59, 2.54, 3.74], [3.69, 5.12, 3.72], [2.77, 7.71, 3.72], [1.87, 10.28, 3.7], [2.74, 11.58, 5.94], [4.6, 14.14, 5.93], [5.5, 3.85, 5.95], [4.58, 6.43, 5.95], [3.68, 9.0, 5.94], [0.04, 11.57, 5.93], [0.97, 1.26, 5.97], [0.03, 3.85, 5.94], [6.4, 9.0, 5.95], [5.5, 11.56, 5.93], [1.85, 14.12, 5.99], [2.76, 3.85, 5.94], [1.85, 6.42, 5.94], [0.95, 9.0, 5.94], [1.82, 10.32, 8.12], [3.72, 12.9, 8.12], [4.65, 2.63, 8.11], [3.66, 5.14, 8.17], [2.74, 7.72, 8.16], [-0.86, 10.29, 8.13], [5.57, 15.43, 8.19], [6.39, 5.15, 8.18], [5.48, 7.71, 8.16], [4.55, 10.3, 8.17], [1.83, 2.61, 8.16], [0.92, 5.15, 8.17], [0.03, 7.71, 8.15], [0.92, 9.01, 10.39], [1.46, 13.73, 9.48], [2.72, 3.78, 10.36], [1.78, 6.35, 10.37], [5.59, 11.59, 10.37], [4.56, 14.13, 10.37], [5.45, 3.78, 10.39], [4.51, 6.36, 10.38], [3.65, 8.89, 10.39], [-0.05, 11.63, 10.34], [0.86, 1.3, 10.42], [7.23, 6.38, 10.39], [6.36, 8.95, 10.38], [2.81, 11.59, 10.47]]}, "run_times": ["search for forms and paths on the learned potential PET-MAD, 18 runs (127 to 175 atoms): 2 to 3,852 s each on 8 vCPUs (AMD EPYC, Intel Xeon).", "search for forms and paths on the learned potential PET-MAD, 2 runs (174 to 176 atoms): 2,191 to 7,680 s each on 16 vCPUs (AMD EPYC).", "force constants on the learned potential PET-MAD, from which DFT's optimiser starts, 14 runs (174 to 175 atoms): 54 to 190 s each on 8 vCPUs (AMD EPYC, Intel Xeon).", "r²SCAN relaxations of forms, paths and saddles in the DFT code, 18 runs (174 to 175 atoms): 40 to 328 s each on one H100.", "r²SCAN single point, with a search for lower electronic states, in the DFT code, 19 runs (127 to 175 atoms): 34 to 89 s each on one H100.", "PBEsol stresses of the perfect crystal, for its lattice, in the DFT code (1 atoms): 5 s on 16 vCPUs (AMD EPYC).", "PBEsol single point, with a search for lower electronic states, in the DFT code, 8 runs (127 to 175 atoms): 28 to 33 s each on one H100.", "RPBE stresses of the perfect crystal, for its lattice, in the DFT code (1 atoms): 4 s on 16 vCPUs (AMD EPYC).", "RPBE single point, with a search for lower electronic states, in the DFT code, 8 runs (127 to 175 atoms): 19 to 31 s each on one H100.", "r²SCAN single point, with a search for lower electronic states, in the DFT code (175 atoms): 56 s on one H200.", "PBEsol single point, with a search for lower electronic states, in the DFT code (175 atoms): 27 s on one H200.", "RPBE single point, with a search for lower electronic states, in the DFT code (175 atoms): 27 s on one H200.", "r²SCAN relaxations of forms, paths and saddles in the DFT code, 5 runs (127 to 128 atoms): 399 to 1,361 s each on 8 vCPUs (AMD EPYC 9755).", "r²SCAN single point, with a search for lower electronic states, in the DFT code (128 atoms): 387 s on 16 vCPUs (AMD EPYC).", "PBEsol single point, with a search for lower electronic states, in the DFT code (128 atoms): 217 s on 16 vCPUs (AMD EPYC).", "RPBE single point, with a search for lower electronic states, in the DFT code (128 atoms): 160 s on 16 vCPUs (AMD EPYC)."]}